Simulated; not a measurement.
{"title": "Diffusion of Sb through NbO-type WN, as an interstitial", "series": ["Guests in NbO-type WN, between the sites", "Sb in conducting nitrides, between the sites"], "method": "Plane-wave PAW DFT in our DFT code, in a neutral periodic cell of the ideal crystal, of fixed size, at 0 K, with no zero-point energy or spin–orbit coupling. The learned potentials PET-MAD-S 1.6 and PET-OMat-S 1.0 proposed starting structures, and give none of the values. r²SCAN relaxed them with quicker settings: a 2×2×2 k-mesh, a smearing of 0.2 eV, coarser grids, larger cores for a host's late metals, and plane waves that fade out around 390 eV. r²SCAN's energies are single points at those structures, on a 6×6×6 mesh (interpolated from a coarser one) with that cutoff at 510 eV and a search for lower electronic and magnetic states, and are extrapolated from a smearing of 0.1 eV to none. PBEsol, RPBE and optB86b-vdW gave single points on the coarse mesh, with spin only where r²SCAN has moments and with those structures stretched to each one's own lattice, and take r²SCAN's correction for the mesh.", "search": "As the barrier was high, each potential led a search of its own. In the one that is kept, the potential found 34 forms and tried 94 paths between them. Over both, r²SCAN made 42 relaxations, screened the saddles that could matter by single points, and made 5 climbing-image elastic bands, from bent starts. No saddle's vibrations were calculated. The search lets the guest push out a host atom that stays near, but adds no other defect to the ideal crystal. This is diffusion through the perfect lattice, while in a real film grain boundaries are often much faster.", "definitions": "The migration barrier is the highest saddle of the lowest path found on which the guest can travel without end, over the defect's lowest form. The highest saddle over the guest's own element is the solution energy plus the barrier. The guest comes from rhombohedral Sb. A relaxation volume is by how much the defect would swell a free crystal, and directions are on the conventional cell's three axes.", "known_errors": "Interstitials' barriers in compounds haven't been checked against measurements. In tests, a final mesh 1.6 times as dense moved 9 barriers by 0.01 eV on average (0.4% of their size, and 0.03 eV at most), and 21 vacancies' formation energies by 0.03 eV on average (1.4% of their size, and 0.13 eV at most). Cells of twice the size moved 14 barriers by 0.09 eV on average (3.0% of their size, and 0.39 eV at most), and 12 vacancies' formation energies by 0.07 eV on average (2.3% of their size, and 0.29 eV at most). VASP in our DFT code's place moved 7 barriers by 0.01 eV on average (0.3% of their size, and 0.02 eV at most), and 4 vacancies' formation energies by 0.01 eV on average (0.3% of their size, and 0.02 eV at most). The search can miss a lower path or form. Of 53 routes that a test searched again, twice as hard and with other potentials, 4 ended with a saddle or a resting form over 0.1 eV lower, and 2 with one that much higher, by up to 23% of the barrier. ", "host": {"name": "NbO-type WN", "structure": "NbO type, which is rock salt with ordered vacancies on a quarter of both sites", "space_group": "Pm-3m (221)", "r²SCAN lattice constants, Å": [4.101, 4.101, 4.101], "r²SCAN bulk modulus, GPa": 371, "supercell": "96 sites, at least 11.6 Å from their images", "formation energy, eV per atom": {"r²SCAN": -0.48, "PBEsol": -0.55, "RPBE": -0.24, "optB86b-vdW": -0.54}, "r²SCAN mean Bader charges, e": {"W": 1.51, "N": -1.51}, "r²SCAN chemical potentials, in eV from the pure elements'": {"W-rich": {"W": 0.0, "N": -0.96}, "N-rich": {"W": -0.96, "N": 0.0}}}, "values": {"migration barrier, eV": {"r²SCAN": 4.56, "PBEsol": 4.85, "RPBE": 4.34, "optB86b-vdW": 4.53}, "solution energy, eV": {"r²SCAN": 5.82, "PBEsol": 5.13, "RPBE": 5.66, "optB86b-vdW": 5.35}, "highest saddle over the guest's own element, eV": {"r²SCAN": 10.38, "PBEsol": 9.99, "RPBE": 10.0, "optB86b-vdW": 9.88}, "directions": "That barrier is for travel in all three dimensions.", "with the guest never resting on a host atom's site": {"lowest such form over the lowest of all, eV": {"r²SCAN": 0.38, "PBEsol": 0.87, "RPBE": 0.61, "optB86b-vdW": 0.83}, "migration barrier from that form, eV": {"r²SCAN": 4.18, "PBEsol": 3.99, "RPBE": 3.73, "optB86b-vdW": 3.7}}, "agreement": "r²SCAN, PBEsol, RPBE and optB86b-vdW put the migration barrier from 4.34 to 4.85 eV, a spread of 11% of r²SCAN's value."}, "rates": {"about": "Each is log₁₀ of a rate in s⁻¹, as ν exp(−E/kT) with that functional's energy. ν is 3.2 THz, the frequency in a sine-shaped well of the limiting hop's r²SCAN height, length and mass. That leaves out the entropy and the number of equivalent hops, which can add two or more decades, and an error of 0.1 eV is 0.75 decades at 400 °C.", "one interstitial's passages over the highest saddle": {"100 °C": {"r²SCAN": -49.1, "PBEsol": -53.1, "RPBE": -46.1, "optB86b-vdW": -48.7}, "400 °C": {"r²SCAN": -21.6, "PBEsol": -23.8, "RPBE": -20.0, "optB86b-vdW": -21.4}, "800 °C": {"r²SCAN": -8.9, "PBEsol": -10.3, "RPBE": -7.9, "optB86b-vdW": -8.8}}}, "the lowest form, in r²SCAN": {"form": "The guest is on a site of W, 0.12 Å from its centre. An atom of W (3.3 Å from the guest) lies off the sites, 2.12 Å from an atom of N.", "guest's nearest atoms' distances, Å": {"N": [2.11, 2.11, 2.25, 2.25]}, "guest's Bader charge, e": 1.31, "guest's Bader volume, Å³": 13.8, "guest's moment, μB": 0.0, "relaxation volume, Å³": 13.6, "atoms around the guest (x y z from it, Å)": "N -0.10 2.11 0.00; N 2.11 -0.10 0.00; N -2.24 -0.19 0.00; N -0.19 -2.24 0.00; W -0.08 1.98 -2.05; W -0.08 1.98 2.05; W 1.98 -0.08 -2.05; W 1.98 -0.08 2.05; W -2.16 -0.04 -2.11; W -2.16 -0.04 2.11; W -0.04 -2.16 -2.11; W -0.04 -2.16 2.11; W -2.32 -2.32 0.00; N 1.97 1.97 -2.05; N 1.97 1.97 2.05"}, "the highest saddle, in r²SCAN": {"on a hop in which": "the guest moves 3.06 Å", "guest's nearest atoms' distances, Å": {"W": [2.42, 2.42, 2.42, 2.42], "N": [2.89, 2.89, 2.89, 2.89, 2.93, 2.93, 2.93, 2.94, 3.04]}, "guest's Bader charge, e": -0.09, "guest's Bader volume, Å³": 18.0, "guest's moment, μB": 0.0, "relaxation volume, Å³": 25.1, "atoms around the guest (x y z from it, Å)": "W 0.09 0.00 -2.42; W 2.42 0.00 -0.12; W -2.42 0.00 0.09; W -0.12 0.00 2.42; N -2.06 -2.02 0.03; N -2.06 2.03 0.03; N 0.03 -2.02 -2.07; N 0.04 2.03 -2.07; N 0.03 -2.03 2.12; N 0.03 2.03 2.12; N 2.12 -2.03 0.03; N 2.12 2.03 0.03; N 2.16 0.00 2.15"}, "path": {"about": "Energies here are r²SCAN's with the quicker settings, over form A, which is the lowest with the final ones. These hops can be repeated without end, and each round advances the guest by 4.1 Å along [1 0 0] on average.", "forms": {"A": {"energy, eV": 0.0, "form": "The guest is on a site of W, 0.12 Å from its centre. An atom of W (3.3 Å from the guest) lies off the sites, 2.12 Å from an atom of N."}, "B": {"energy, eV": 0.35, "form": "The guest lies off the sites, 2.05 Å from the nearest."}, "C": {"energy, eV": 2.18, "form": "The guest lies off the sites, 1.53 Å from the nearest. Empty or shared site: N (1.5 Å from the guest). An atom of N (3.3 Å from the guest) lies off the sites, 2.2 Å from an atom of W."}}, "hops": [{"from": "B", "to": "C", "in which": "an atom of N moves 2.92 Å", "top, eV": 4.35}, {"from": "C", "to": "C", "in which": "the guest moves 3.06 Å", "top, eV": 4.64}, {"from": "C", "to": "B", "in which": "an atom of N moves 2.92 Å", "top, eV": 4.35}]}, "run_times": ["r²SCAN relaxation of the perfect supercell, in our DFT code (96 atoms): 46 s on 16 vCPUs (AMD EPYC).", "r²SCAN single points at the full cutoff, on the fine mesh with a search for lower electronic states, and on the coarse mesh, in our DFT code (96 atoms): 579 s on 16 vCPUs (AMD EPYC).", "single points in PBEsol, RPBE, optB86b-vdW, in our DFT code (96 atoms): 85 s on 8 vCPUs (AMD EPYC).", "relaxations of a reference crystal or molecule in each functional, in our DFT code, 8 runs (1 to 6 atoms): 8 to 54 s each on 8 vCPUs (AMD EPYC).", "a search for forms and paths with the learned potential PET-OMat-S 1.0, which only proposes structures, 2 runs (97 atoms): 991 to 1,440 s each on 8 vCPUs (AMD EPYC, Intel Xeon).", "a stretch of the search for the lowest path, which is many r²SCAN relaxations and elastic bands, in our DFT code, 2 runs (97 atoms): 99 to 125 s each on one H100.", "a search for forms and paths with the learned potential PET-MAD-S 1.6, which only proposes structures (97 atoms): 3,922 s on 8 vCPUs (AMD EPYC).", "r²SCAN single points at the full cutoff, on the fine mesh with a search for lower electronic states, and on the coarse mesh, in our DFT code, 4 runs (97 atoms): 35 to 38 s each on one H100.", "single points in PBEsol, RPBE, optB86b-vdW, in our DFT code (97 atoms): 24 s on one H100."]}